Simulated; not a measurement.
{"series": "On amorphous ZrF₄, one Zr atom takes 1 of a neutral base", "what_changes": "the ligand", "about": "These values are gathered from the members' own records, and the series may have further members that aren't given here. A pair of members is compared in the methods that have both. The methods disagree on it if two put it in opposite orders, each by more than any stated margin, and it's otherwise too close to tell if one is within that margin. Signs are counted likewise. A percentage is null where the mean size is within the margin. Agreement between methods doesn't show that they're right.", "quantities": [{"quantity": "the energy to take up the last ligand, in eV", "methods_and_checks": ["A model of a step in thermal atomic layer etching. Materials and reagents are varied systematically, so this pair needn't be a known or workable etch. Each value is the energy of its equation's right side less the left, so a large positive one is a very unfavourable step. What isn't in square brackets is a gas. Each gas is the one written molecule, though some would condense or form dimers, as those of Al and Ga do strongly. Plane-wave PAW DFT, with no zero-point terms. Learned potentials proposed the structures, r²SCAN+rVV10 converged them, and any other method is a single point on those. RPBE has no dispersion term, so can put a state that dispersion binds, as it does a large adsorbed molecule, far too high. This sort of step hasn't been checked against measurements on surfaces. With two or more ligands on the atom, one search alone can miss a far lower form. "], "members": [{"member": "CO", "note": "[surface] + CO → [Zr with 1 CO]. Its own record lists a doubt.", "r²SCAN+rVV10": -0.38, "HSE06-D3(BJ)": -0.29, "rev-vdW-DF2": -0.25, "RPBE": 0.18, "ωB97M-V": -0.31}, {"member": "NH₃", "note": "[surface] + NH₃ → [Zr with 1 NH₃]. Its own record lists a doubt.", "r²SCAN+rVV10": -1.5, "HSE06-D3(BJ)": -1.57, "rev-vdW-DF2": -1.33, "RPBE": -0.81}, {"member": "PMe₃", "note": "[surface] + PMe₃ → [Zr with 1 PMe₃]. PMe₃ is trimethylphosphine. Its own record lists a doubt.", "r²SCAN+rVV10": -1.5, "HSE06-D3(BJ)": -1.54, "rev-vdW-DF2": -1.28, "RPBE": -0.43, "ωB97M-V": -1.42}, {"member": "TMEDA", "note": "[surface] + TMEDA → [Zr with 1 TMEDA]. TMEDA is tetramethylethylenediamine. Its own record lists a doubt.", "r²SCAN+rVV10": -2.66, "HSE06-D3(BJ)": -2.34, "rev-vdW-DF2": -2.14, "RPBE": 0.02, "ωB97M-V": -2.7}, {"member": "py", "note": "[surface] + pyridine → [Zr with 1 py]. py is pyridine. Its own record lists a doubt.", "r²SCAN+rVV10": -1.63, "HSE06-D3(BJ)": -1.52, "rev-vdW-DF2": -1.39, "ωB97M-V": -1.6}]}, {"quantity": "the energy for the atom to leave with its ligands, in eV", "methods_and_checks": ["A model of a step in thermal atomic layer etching. Materials and reagents are varied systematically, so this pair needn't be a known or workable etch. Each value is the energy of its equation's right side less the left, so a large positive one is a very unfavourable step. What isn't in square brackets is a gas. Each gas is the one written molecule, though some would condense or form dimers, as those of Al and Ga do strongly. Plane-wave PAW DFT, with no zero-point terms. Learned potentials proposed the structures, r²SCAN+rVV10 converged them, and any other method is a single point on those. RPBE has no dispersion term, so can put a state that dispersion binds, as it does a large adsorbed molecule, far too high. This sort of step hasn't been checked against measurements on surfaces. With two or more ligands on the atom, one search alone can miss a far lower form. "], "members": [{"member": "CO", "note": "[Zr with 1 CO] → [vacancy] + ZrF₄(CO). Its own record lists a doubt.", "r²SCAN+rVV10": 3.01, "HSE06-D3(BJ)": 2.73, "rev-vdW-DF2": 2.37, "ωB97M-V": 2.98}, {"member": "NH₃", "note": "[Zr with 1 NH₃] → [vacancy] + ZrF₄(NH₃). Its own record lists a doubt.", "r²SCAN+rVV10": 3.41, "HSE06-D3(BJ)": 3.3, "rev-vdW-DF2": 2.79, "ωB97M-V": 3.38}, {"member": "PMe₃", "note": "[Zr with 1 PMe₃] → [vacancy] + ZrF₄(PMe₃). Its own record lists a doubt.", "r²SCAN+rVV10": 3.56, "HSE06-D3(BJ)": 3.36, "rev-vdW-DF2": 2.89, "ωB97M-V": 3.53}, {"member": "TMEDA", "note": "[Zr with 1 TMEDA] → [vacancy] + ZrF₄(TMEDA). Its own record lists a doubt.", "r²SCAN+rVV10": 3.59, "HSE06-D3(BJ)": 3.24, "rev-vdW-DF2": 2.77, "ωB97M-V": 3.6}, {"member": "py", "note": "[Zr with 1 py] → [vacancy] + ZrF₄(py). Its own record lists a doubt.", "r²SCAN+rVV10": 3.47, "HSE06-D3(BJ)": 3.19, "rev-vdW-DF2": 2.78, "ωB97M-V": 3.45}]}, {"quantity": "the energy of the whole removal from this site, in eV", "methods_and_checks": ["A model of a step in thermal atomic layer etching. Materials and reagents are varied systematically, so this pair needn't be a known or workable etch. Each value is the energy of its equation's right side less the left, so a large positive one is a very unfavourable step. What isn't in square brackets is a gas. Each gas is the one written molecule, though some would condense or form dimers, as those of Al and Ga do strongly. Plane-wave PAW DFT, with no zero-point terms. Learned potentials proposed the structures, r²SCAN+rVV10 converged them, and any other method is a single point on those. RPBE has no dispersion term, so can put a state that dispersion binds, as it does a large adsorbed molecule, far too high. This sort of step hasn't been checked against measurements on surfaces. With two or more ligands on the atom, one search alone can miss a far lower form. "], "members": [{"member": "CO", "note": "[surface] + CO → [vacancy] + ZrF₄(CO). Its own record lists a doubt.", "r²SCAN+rVV10": 2.63, "HSE06-D3(BJ)": 2.44, "rev-vdW-DF2": 2.12, "ωB97M-V": 2.68}, {"member": "NH₃", "note": "[surface] + NH₃ → [vacancy] + ZrF₄(NH₃). Its own record lists a doubt.", "r²SCAN+rVV10": 1.92, "HSE06-D3(BJ)": 1.73, "ωB97M-V": 1.93}, {"member": "PMe₃", "note": "[surface] + PMe₃ → [vacancy] + ZrF₄(PMe₃). Its own record lists a doubt.", "r²SCAN+rVV10": 2.06, "HSE06-D3(BJ)": 1.82, "rev-vdW-DF2": 1.6, "ωB97M-V": 2.11}, {"member": "TMEDA", "note": "[surface] + TMEDA → [vacancy] + ZrF₄(TMEDA). Its own record lists a doubt.", "r²SCAN+rVV10": 0.93, "HSE06-D3(BJ)": 0.9, "ωB97M-V": 0.9}, {"member": "py", "note": "[surface] + pyridine → [vacancy] + ZrF₄(py). Its own record lists a doubt.", "r²SCAN+rVV10": 1.84, "HSE06-D3(BJ)": 1.67, "rev-vdW-DF2": 1.39, "ωB97M-V": 1.85}]}]}